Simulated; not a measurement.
{"material": "Fm-3m ScS(100) on C2/m Ga₂O₃(100)", "family": "metals on semiconductors and insulators", "design": {"substrate": "Ga2O3", "film": "ScS", "fit": 1}, "method": "One abrupt interface between two stoichiometric slabs in vacuum, at 0 K, with the film strained to the substrate. Each crystal was relaxed beforehand in r²SCAN+rVV10 in VASP. The learned potential PET-MAD ranked its faces and endings, and with D3 chose the arrangement, and but for a ferromagnet set the film's thinning and inner displacements and each slab's far face, which DFT holds as they are. r²SCAN+rVV10 in our DFT code (PAW, 480 eV, dipole correction) relaxed up to 6 Å on each side of the interface, and the same atoms of each slab alone, for up to three pairs of endings. The values are those of the pair with the highest work of separation less what its two cuts cost in the potential. Band edges are those of the unstrained bulk crystals in HSE06, plus any spin–orbit shift from r²SCAN in VASP, lined up by the atoms' potentials in each slab's middle, and followed to the interface along any field there.", "check_against_measurements": {"summary": "The barriers were compared with published measurements on 249 pairs, whatever face was measured and with a pair's two barriers related by its measured gap, and were 0.45 eV off for electrons and 0.53 for holes (root mean square), with the largest misses on wide gaps. Their differences between two substrates under one metal beat predicting none, though for electrons only narrowly without the gaps of over 5 eV, but those between two metals on one substrate didn't: they were 0.44 eV off against 0.38, though 70% of those measured at 0.2 eV or more had the right sign. The works were compared with those of 62 pairs, mostly from liquid drops on ceramics or glass and then raised by 28% (the median by which the solid metals' calculated surface energies exceed their liquids' measured surface tensions), and were 0.76 J/m² too high on average, most of all on nitrides, SiC and diamond, and their differences were worse than predicting none (1.04 against 0.54 J/m²). The dipole is unchecked. Where two metals' barriers were calculated to differ by 0.65 eV or more, the measured difference was typically a third of that, so a ranking of metals is the calculation's, and may not hold in real contacts. The 25 electron barriers that were calculated at 0.6 eV or less, with 1.5 eV or more for holes, were 0.5 eV too low on average. About a fifth of the library was added after this comparison: most of its magnets, ordered alloys and semimetals, every crystal of over 24 atoms, and those with Pr, Nd or a noble gas. Eleven electron barriers with those metals, seven of them Cr's, were then 0.77 eV off, or 0.43 without Cr on BN, which was 2.2 eV too low. Three more were stopped unfinished.", "properties": {"electron barrier": {"bar": "missed, with an error in a change of substrate of 0.63 eV, against a bar of 0.40 and 1.31 for predicting no change", "least_change_taken_as_resolved": "0.65 eV"}, "hole barrier": {"bar": "missed, with an error in a change of substrate of 0.80 eV, against a bar of 0.40 and 1.71 for predicting no change", "least_change_taken_as_resolved": "0.8 eV"}}, "failed": {"a barrier's change between two metals on one substrate": "an error of 0.44 eV, against a bar of 0.40 and 0.38 for predicting no change", "work of separation": "an error in a change of 1.04 J/m², against a bar of 0.45 and 0.54 for predicting no change"}}, "warnings": ["Nothing tests whether the two crystals would react, or whether this interface could be grown. Other faces, endings or oxygen contents can give very different values."], "caution": "Some of these results are doubtful; see the notes after them.", "substrate": {"formula": "Ga2O3", "space_group": "C2/m", "lattice_lengths_A": [12.235, 3.04, 5.807], "face": "(100)", "cells_in_the_ending": 1, "outer_planes_before_relaxing": "GaO₂, Ga at 1.0 Å, O₂ at 2.1 Å", "hse06_gap_eV": 4.17, "spin_orbit_coupling_included": true, "bare_ionisation_energy_eV": 8.14, "bare_electron_affinity_eV": 3.97}, "film": {"formula": "ScS", "space_group": "Fm-3m", "lattice_lengths_A": [5.205, 5.205, 5.205], "face": "(100)", "cells_in_the_ending": 1, "outer_planes_before_relaxing": "ScS, ScS at 2.6 Å", "bare_work_function_eV": 2.69}, "fit": "5 cells of ScS(100) on 4 of Ga₂O₃(100), with [031] along [021], in 70.6 Å² and 210 atoms; the film is strained by +4.5% and −0.2% in the plane and −0.4% along its normal", "values": {"electron_barrier_eV": -0.14, "hole_barrier_eV": 4.3, "work_of_separation_J_per_m2": 0.65, "shortest_distance_across_A": 2.15, "interface_dipole_eV": -1.14}, "standard_errors": {"electron_barrier_eV": 0.2, "hole_barrier_eV": 0.2}, "definitions": {"electron_barrier_eV": "The substrate's conduction edge less the Fermi level.", "hole_barrier_eV": "The Fermi level less the substrate's valence edge.", "work_of_separation_J_per_m2": "The energy to part the interface into two relaxed slabs, with the film still strained.", "shortest_distance_across_A": "The shortest distance between an atom of the substrate and one of the film.", "interface_dipole_eV": "How far joining raises the film's levels against the substrate's, from where a common vacuum level puts them.", "standard_errors": "Rough allowances for tied endings, a field in a slab or charge in r²SCAN's bands. They aren't statistical, and leave out the method's own error."}, "search": ["the learned potential PET-MAD, with D3's dispersion, relaxed 32 placings, and has a work of separation of 0.83 J/m² for this one", "Ga₂O₃ ends, before relaxing and in one cell of its face, in GaO₂, Ga at 1.0 Å, O₂ at 2.1 Å", "ScS ends, before relaxing and in one cell of its face, in ScS, ScS at 2.6 Å"], "other_endings": [], "bonding": "shortest distance across 2.15 Å (Sc–O, the film's atom first); contacts within 1.17 times their covalent radii and 0.7 Å of both atoms' shortest: Sc–O 5.7 per nm² at 2.15–2.49 Å", "structure": {"cell_A": [[6.079, 5.807, 0.0], [-6.079, 5.807, 0.0], [0.0, 0.0, 48.0]], "symbols": "O O Ga Ga O O Ga Ga O O O O Ga Ga O O Ga Ga O O O O Ga Ga O O Ga Ga O O O O Ga Ga O O Ga Ga O O O O Ga Ga O O Ga Ga O O O O Ga Ga O O Ga Ga O O O O Ga Ga O O Ga Ga O O O O Ga Ga O O Ga Ga O O O O Ga Ga O O Ga Ga O O O O Ga Ga O O Ga Ga O O O O Ga Ga O O Ga Ga O O O O Ga Ga O O Ga Ga O O O O Ga Ga O O Ga Ga O O O O Ga Ga O O Ga Ga O O O O Ga Ga O O Ga Ga O O O O Ga Ga O O Ga Ga O O Sc S Sc S Sc S Sc S Sc S Sc S Sc S Sc S Sc S Sc S Sc S Sc S Sc S Sc S Sc S Sc S Sc S Sc S Sc S Sc S Sc S Sc S Sc S Sc S Sc S", "substrate_atoms": 160, "positions_from_the_learned_potential_A": [[-1.52, 7.03, 6.5], [4.56, 4.52, 6.52], [3.04, 5.78, 6.78], [-1.52, 8.67, 7.38], [-3.04, 8.66, 8.44], [-3.04, 5.8, 8.67], [4.56, 5.77, 9.68], [-0.0, 8.76, 10.39], [-1.52, 9.96, 10.52], [-1.52, 7.38, 10.59], [-3.04, 8.56, 12.41], [-0.0, 5.95, 12.5], [-1.52, 7.16, 12.58], [3.04, 4.34, 13.39], [-1.52, 10.11, 14.43], [-1.52, 7.29, 14.51], [-3.04, 7.25, 15.55], [4.56, 4.43, 16.36], [3.04, 5.64, 16.44], [3.04, 3.03, 16.52], [-1.52, 10.01, 18.35], [-1.52, 7.41, 18.44], [-3.04, 8.62, 18.52], [4.56, 5.8, 19.33], [3.04, 5.76, 20.37], [3.04, 2.94, 20.45], [-1.52, 8.71, 21.49], [-0.0, 5.89, 22.3], [-1.52, 7.1, 22.38], [4.56, 4.49, 22.47], [3.03, 5.66, 24.34], [0.01, 8.9, 24.47], [-1.52, 10.09, 24.41], [-3.05, 7.26, 25.19], [-1.54, 7.13, 26.25], [4.55, 4.41, 26.37], [3.0, 4.44, 27.32], [-1.64, 7.48, 28.08], [2.96, 2.83, 28.25], [-2.99, 6.13, 28.64], [-4.56, 7.03, 6.5], [1.52, 4.52, 6.52], [-0.0, 5.78, 6.78], [1.52, 2.87, 7.38], [-0.0, 2.85, 8.44], [-0.0, 11.61, 8.67], [1.52, 5.77, 9.68], [3.04, 2.96, 10.39], [1.52, 4.15, 10.52], [1.52, 1.57, 10.59], [0.0, 2.75, 12.41], [-3.04, 5.95, 12.5], [-4.56, 7.16, 12.58], [0.0, 4.34, 13.39], [1.52, 4.3, 14.43], [1.52, 1.48, 14.51], [0.0, 1.44, 15.55], [1.52, 4.43, 16.36], [0.0, 5.64, 16.44], [-0.0, 3.03, 16.52], [1.52, 4.21, 18.35], [1.52, 1.6, 18.44], [0.0, 2.81, 18.52], [1.52, 5.8, 19.33], [-0.0, 5.76, 20.37], [-0.0, 2.94, 20.45], [1.52, 2.9, 21.49], [-3.04, 5.89, 22.3], [-4.56, 7.1, 22.38], [1.52, 4.49, 22.47], [-0.02, 5.65, 24.33], [3.02, 3.09, 24.43], [1.49, 4.29, 24.44], [0.01, 1.47, 25.18], [-4.57, 7.24, 26.26], [1.4, 4.37, 26.44], [0.02, 4.3, 27.67], [-4.56, 7.25, 28.14], [-0.05, 2.59, 28.63], [-6.0, 5.87, 28.29], [1.52, 7.03, 6.5], [-4.56, 4.52, 6.52], [-0.0, 11.58, 6.78], [1.52, 8.67, 7.38], [-0.0, 8.66, 8.44], [-0.0, 5.8, 8.67], [-4.56, 5.77, 9.68], [-3.04, 2.96, 10.39], [1.52, 9.96, 10.52], [1.52, 7.38, 10.59], [-0.0, 8.56, 12.41], [3.04, 5.95, 12.5], [1.52, 7.16, 12.58], [0.0, 10.15, 13.39], [1.52, 10.11, 14.43], [1.52, 7.29, 14.51], [-0.0, 7.25, 15.55], [-4.56, 4.43, 16.36], [0.0, 11.45, 16.44], [-0.0, 8.84, 16.52], [1.52, 10.01, 18.35], [1.52, 7.41, 18.44], [0.0, 8.62, 18.52], [-4.56, 5.8, 19.33], [-0.0, 11.56, 20.37], [-0.0, 8.75, 20.45], [1.52, 8.71, 21.49], [3.04, 5.89, 22.3], [1.52, 7.1, 22.38], [-4.56, 4.49, 22.47], [0.01, 11.46, 24.32], [-3.02, 3.09, 24.41], [1.55, 10.09, 24.44], [0.0, 7.25, 25.23], [1.53, 7.23, 26.27], [-4.44, 4.4, 26.44], [0.04, 10.09, 27.3], [1.52, 7.26, 28.15], [-0.06, 8.46, 28.2], [0.41, 5.77, 28.79], [4.56, 7.03, 6.5], [-1.52, 4.52, 6.52], [-3.04, 5.78, 6.78], [-1.52, 2.87, 7.38], [3.04, 8.66, 8.44], [3.04, 5.8, 8.67], [-1.52, 5.77, 9.68], [-0.0, 2.96, 10.39], [-1.52, 4.15, 10.52], [-1.52, 1.57, 10.59], [3.04, 8.56, 12.41], [-0.0, 0.14, 12.5], [4.56, 7.16, 12.58], [-3.04, 4.34, 13.39], [-1.52, 4.3, 14.43], [-1.52, 1.48, 14.51], [3.04, 7.25, 15.55], [-1.52, 4.43, 16.36], [-3.04, 5.64, 16.44], [-3.04, 3.03, 16.52], [-1.52, 4.21, 18.35], [-1.52, 1.6, 18.44], [3.04, 8.62, 18.52], [-1.52, 5.8, 19.33], [-3.04, 5.76, 20.37], [-3.04, 2.94, 20.45], [-1.52, 2.9, 21.49], [-0.0, 0.08, 22.3], [4.56, 7.1, 22.38], [-1.52, 4.49, 22.47], [-3.02, 5.65, 24.32], [-0.02, 3.09, 24.39], [-1.52, 4.29, 24.46], [3.04, 7.28, 25.21], [-1.5, 1.52, 26.24], [-1.52, 4.35, 26.68], [-3.06, 4.42, 27.67], [4.69, 7.03, 28.07], [2.61, 8.76, 28.79], [3.1, 6.07, 28.25], [-2.72, 6.7, 41.22], [-1.5, 4.37, 41.5], [-1.5, 4.37, 38.84], [-2.72, 6.7, 38.77], [-2.72, 6.7, 36.23], [-1.51, 4.38, 36.23], [-1.51, 4.37, 33.66], [-2.74, 6.68, 33.65], [-2.81, 6.62, 31.11], [-1.52, 4.37, 31.05], [0.93, 5.53, 41.22], [2.14, 3.21, 41.5], [2.15, 3.21, 38.84], [0.93, 5.53, 38.77], [0.93, 5.54, 36.23], [2.14, 3.22, 36.23], [2.16, 3.21, 33.66], [0.92, 5.55, 33.59], [0.84, 5.55, 30.94], [2.14, 3.25, 31.07], [2.14, 9.02, 41.22], [3.36, 6.7, 41.5], [3.36, 6.7, 38.84], [2.14, 9.02, 38.77], [2.14, 9.02, 36.23], [3.36, 6.7, 36.23], [3.39, 6.69, 33.67], [2.14, 9.01, 33.6], [2.21, 8.99, 30.95], [3.41, 6.69, 31.08], [-0.29, 2.05, 41.22], [-5.15, 5.53, 41.5], [-5.15, 5.54, 38.84], [-0.29, 2.05, 38.77], [-0.29, 2.05, 36.23], [-5.15, 5.54, 36.23], [-5.17, 5.54, 33.66], [-0.28, 2.06, 33.65], [-0.22, 2.11, 31.11], [-5.17, 5.5, 31.08], [4.57, 4.37, 41.22], [-0.29, 7.86, 41.5], [-0.29, 7.86, 38.84], [4.57, 4.37, 38.77], [4.57, 4.38, 36.23], [-0.29, 7.86, 36.23], [-0.33, 7.86, 33.66], [4.57, 4.37, 33.72], [4.57, 4.38, 31.29], [-0.36, 7.86, 31.06]], "relaxed_positions_A": [[-1.52, 7.03, 6.5], [4.56, 4.52, 6.52], [3.04, 5.78, 6.78], [-1.52, 8.67, 7.38], [-3.04, 8.66, 8.44], [-3.04, 5.8, 8.67], [4.56, 5.77, 9.68], [-0.0, 8.76, 10.39], [-1.52, 9.96, 10.52], [-1.52, 7.38, 10.59], [-3.04, 8.56, 12.41], [0.0, 5.95, 12.5], [-1.52, 7.16, 12.58], [3.04, 4.34, 13.39], [-1.52, 10.11, 14.43], [-1.52, 7.29, 14.51], [-3.04, 7.25, 15.55], [4.56, 4.43, 16.36], [3.04, 5.64, 16.44], [3.04, 3.03, 16.52], [-1.52, 10.01, 18.35], [-1.52, 7.41, 18.44], [-3.04, 8.62, 18.52], [4.56, 5.8, 19.33], [3.04, 5.76, 20.37], [3.04, 2.94, 20.45], [-1.52, 8.71, 21.49], [0.0, 5.89, 22.3], [-1.52, 7.1, 22.38], [4.56, 4.49, 22.47], [3.03, 5.67, 24.3], [0.01, 8.88, 24.4], [-1.52, 10.07, 24.44], [-3.06, 7.27, 25.22], [-1.54, 7.15, 26.25], [4.56, 4.4, 26.35], [3.0, 4.45, 27.35], [-1.64, 7.46, 28.11], [2.98, 2.83, 28.25], [-2.97, 6.1, 28.63], [-4.56, 7.03, 6.5], [1.52, 4.52, 6.52], [-0.0, 5.78, 6.78], [1.52, 2.87, 7.38], [-0.0, 2.85, 8.44], [-0.0, 11.61, 8.67], [1.52, 5.77, 9.68], [3.04, 2.96, 10.39], [1.52, 4.15, 10.52], [1.52, 1.57, 10.59], [0.0, 2.75, 12.41], [-3.04, 5.95, 12.5], [-4.56, 7.16, 12.58], [0.0, 4.34, 13.39], [1.52, 4.3, 14.43], [1.52, 1.48, 14.51], [0.0, 1.44, 15.55], [1.52, 4.43, 16.36], [0.0, 5.64, 16.44], [0.0, 3.03, 16.52], [1.52, 4.21, 18.35], [1.52, 1.6, 18.44], [0.0, 2.81, 18.52], [1.52, 5.8, 19.33], [0.0, 5.76, 20.37], [0.0, 2.94, 20.45], [1.52, 2.9, 21.49], [-3.04, 5.89, 22.3], [-4.56, 7.1, 22.38], [1.52, 4.49, 22.47], [-0.02, 5.66, 24.3], [3.02, 3.08, 24.38], [1.49, 4.28, 24.47], [0.01, 1.47, 25.2], [-4.57, 7.24, 26.28], [1.42, 4.38, 26.42], [0.01, 4.31, 27.65], [-4.56, 7.26, 28.19], [-0.07, 2.62, 28.62], [-6.02, 5.88, 28.28], [1.52, 7.03, 6.5], [-4.56, 4.52, 6.52], [-0.0, 11.58, 6.78], [1.52, 8.67, 7.38], [-0.0, 8.66, 8.44], [-0.0, 5.8, 8.67], [-4.56, 5.77, 9.68], [-3.04, 2.96, 10.39], [1.52, 9.96, 10.52], [1.52, 7.38, 10.59], [0.0, 8.56, 12.41], [3.04, 5.95, 12.5], [1.52, 7.16, 12.58], [0.0, 10.15, 13.39], [1.52, 10.11, 14.43], [1.52, 7.29, 14.51], [0.0, 7.25, 15.55], [-4.56, 4.43, 16.36], [0.0, 11.45, 16.44], [0.0, 8.84, 16.52], [1.52, 10.01, 18.35], [1.52, 7.41, 18.44], [0.0, 8.62, 18.52], [-4.56, 5.8, 19.33], [0.0, 11.56, 20.37], [0.0, 8.75, 20.45], [1.52, 8.71, 21.49], [3.04, 5.89, 22.3], [1.52, 7.1, 22.38], [-4.56, 4.49, 22.47], [0.01, 11.47, 24.29], [-3.02, 3.08, 24.37], [1.55, 10.08, 24.47], [-0.0, 7.26, 25.24], [1.53, 7.24, 26.26], [-4.46, 4.38, 26.42], [0.04, 10.09, 27.34], [1.52, 7.27, 28.15], [-0.05, 8.44, 28.18], [0.45, 5.75, 28.8], [4.56, 7.03, 6.5], [-1.52, 4.52, 6.52], [-3.04, 5.78, 6.78], [-1.52, 2.87, 7.38], [3.04, 8.66, 8.44], [3.04, 5.8, 8.67], [-1.52, 5.77, 9.68], [-0.0, 2.96, 10.39], [-1.52, 4.15, 10.52], [-1.52, 1.57, 10.59], [3.04, 8.56, 12.41], [0.0, 0.14, 12.5], [4.56, 7.16, 12.58], [-3.04, 4.34, 13.39], [-1.52, 4.3, 14.43], [-1.52, 1.48, 14.51], [3.04, 7.25, 15.55], [-1.52, 4.43, 16.36], [-3.04, 5.64, 16.44], [-3.04, 3.03, 16.52], [-1.52, 4.21, 18.35], [-1.52, 1.6, 18.44], [3.04, 8.62, 18.52], [-1.52, 5.8, 19.33], [-3.04, 5.76, 20.37], [-3.04, 2.94, 20.45], [-1.52, 2.9, 21.49], [0.0, 0.08, 22.3], [4.56, 7.1, 22.38], [-1.52, 4.49, 22.47], [-3.03, 5.66, 24.3], [-0.02, 3.08, 24.36], [-1.52, 4.29, 24.52], [3.05, 7.28, 25.22], [-1.5, 1.51, 26.25], [-1.52, 4.36, 26.6], [-3.05, 4.42, 27.65], [4.68, 7.06, 28.11], [2.58, 8.79, 28.8], [3.09, 6.09, 28.22], [-2.73, 6.69, 41.24], [-1.51, 4.37, 41.52], [-1.51, 4.37, 38.86], [-2.73, 6.69, 38.79], [-2.73, 6.7, 36.25], [-1.51, 4.37, 36.25], [-1.51, 4.37, 33.64], [-2.74, 6.69, 33.65], [-2.81, 6.6, 31.06], [-1.51, 4.37, 31.04], [0.92, 5.53, 41.24], [2.14, 3.21, 41.52], [2.14, 3.21, 38.86], [0.92, 5.53, 38.79], [0.92, 5.53, 36.25], [2.14, 3.21, 36.25], [2.15, 3.21, 33.64], [0.92, 5.54, 33.61], [0.84, 5.56, 30.9], [2.15, 3.25, 31.08], [2.14, 9.01, 41.24], [3.35, 6.69, 41.52], [3.36, 6.69, 38.86], [2.14, 9.01, 38.79], [2.14, 9.02, 36.25], [3.35, 6.7, 36.25], [3.39, 6.67, 33.65], [2.14, 9.01, 33.61], [2.21, 8.98, 30.9], [3.41, 6.69, 31.08], [-0.3, 2.05, 41.24], [-5.16, 5.53, 41.52], [-5.16, 5.53, 38.86], [-0.3, 2.05, 38.79], [-0.3, 2.05, 36.25], [-5.16, 5.53, 36.25], [-5.18, 5.54, 33.65], [-0.29, 2.06, 33.65], [-0.21, 2.14, 31.07], [-5.17, 5.49, 31.09], [4.57, 4.37, 41.24], [-0.29, 7.85, 41.52], [-0.29, 7.85, 38.86], [4.57, 4.37, 38.79], [4.57, 4.37, 36.25], [-0.3, 7.86, 36.25], [-0.34, 7.88, 33.64], [4.57, 4.37, 33.72], [4.57, 4.37, 31.24], [-0.35, 7.86, 31.07]], "largest_force_eV_per_A": 0.048}, "notes_on_the_results": {"known_limit": "Against measurements of liquid metals on crystals with a gap, this method's works of separation did worse than predicting no change. They are those of ideal, clean faces, and can be many times the measured ones, above all on diamond, SiC and nitrides. Our DFT code often warns that a k-mesh, which is shifted off Γ, lacks the crystal's symmetry. For 107 bulk crystals with that warning, the HSE06 gaps were within 0.1 eV of VASP's. Its effect on the slabs is untested. ", "warnings": ["The Fermi level has reached r²SCAN's own conduction band, whose carriers hold it back, so the barriers are less sure. The edges are read just behind the relaxed atoms.", "A negative barrier's size isn't reliable, since the edges were corrected after the charge had settled, and the k-mesh misses the band's extremum. It means that there is little or no barrier, and that the other is about the gap."]}, "run_times": ["structure search with the learned potential PET-MAD and D3 (210 atoms): 592 s on 16 vCPUs (AMD EPYC).", "r²SCAN+rVV10 potentials and edges of a bulk crystal in our DFT code (10 atoms): 6 s on 16 vCPUs (AMD EPYC).", "HSE06 band edges of a bulk crystal in our DFT code (10 atoms): 10 s on 16 vCPUs (AMD EPYC).", "r²SCAN+rVV10 relaxation of a slab in our DFT code, 3 runs (50 to 210 atoms): 33 to 334 s each on 16 vCPUs (AMD EPYC).", "r²SCAN+rVV10 single point of a slab in our DFT code (210 atoms): 240 s on 60 vCPUs (AMD EPYC).", "r²SCAN+rVV10 single point of a slab in our DFT code, 2 runs (50 to 160 atoms): 35 to 156 s each on 16 vCPUs (AMD EPYC)."]}